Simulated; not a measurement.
{"property": "cleavage with guests", "host": "TiN", "host_structure": "rock-salt", "plane": "(1 0 0)", "guest": "O between sites", "coverage": "2.79 per nm², which is 1 in 4 of the plane's own cells", "series": ["The cleavage of rock-salt TiN on (1 0 0), with guests between sites, 1 in 4 cells", "The cleavage of rock-salt TiN on (1 0 0), with O between sites"], "definition": "The guests lie in an ordered sheet at the cut. The work of separation is the energy to part the crystal at a cut, per unit area, and so is the sum of the two new faces' energies. The rigid one moves the two sides apart with no atom relaxed, and the traction is its slope with the opening. The relaxed work's change for each guest is the guest's energy on the new face less that in the crystal, which is the segregation energy in Rice and Wang's theory of embrittlement. A negative one weakens the crystal. The number of guests is fixed, as in a fast fracture, and every cell is neutral. The relaxed work takes them from their lowest form in the crystal to their lowest on a face, and the rigid one parts the crystal as it has relaxed around them. The rigid values are those of one cut. The cut one layer further along, or one that leaves the guests on the other half, can be weaker. Other defects of the same atoms in the crystal, such as a guest on a host atom's site, with that atom pushed out, weren't searched, and may be lower. The z axis is the plane's normal, so a slab's upper face is (1 0 0).", "method": "r²SCAN in VASP 6.6.1 (a patched build), on 48 sites that are 12.7 Å thick, in a cell of 5.98 × 5.98 Å, with about 12.5 Å of vacuum once they're apart. The learned potential PET-MAD ranked the plane's cuts, of which r²SCAN's lowest was taken, and searched the clean faces for a reconstruction in this cell. It then relaxed the guest from a grid over the faces and from just under them, and from the crystal's empty spheres near the cut, in 131 relaxations. r²SCAN relaxed the lowest forms, and every value and structure here is DFT's. In the crystal the plane's lattice and the cell's lean were held, and its height relaxed on the coarser mesh, so the traction at no opening isn't quite zero. The guest was given no moment of its own in its relaxations. In the guest's relaxations, the host's own atoms were given moments only on a face whose clean form has some. Proposed forms in which a layer peels off were left out, since in a metastable crystal they begin another phase. So were clean faces on which the search's heat or hard shakes had put an atom on another element's site, or sunk one metal below another, which takes diffusion. The slab's middle, with 16 of its atoms, was held as in the crystal. The rest was relaxed on 16 k-points, and the energy is on 49 k-points, with Methfessel–Paxton smearing of 0.2 eV and, where its faces differ, a dipole correction. A relaxation had that only if the slab has a gap and its two vacuum levels differ by over 1 eV. The closed cell has the same points in the plane, and its cut was opened by lengthening its third vector, with fewer points along that as it opens, which can move the curve's tail by up to 3% of the work. All values are from plane waves to 600 eV and the PAW datasets Ti_sv_GW, N_GW_new and O_GW_new. Stresses were corrected for the basis's Pulay stress. Moments, parallel on each face, were tried on any d elements among the atoms that lose bonds, and then also on any C or N that loses about three or more. A magnetic state is given if it's over 4 meV lower, so where moments are just setting in, a traction can be too high by a few per cent of the peak. PBEsol, RPBE and r²SCAN+rVV10 repeated the key energies, and the traction at r²SCAN's peak, as single points on its structures, strained to their own lattices, but for r²SCAN+rVV10, which is on r²SCAN's. The other functionals had the starting moments of r²SCAN's magnetic states, and tried no others. Bader's charges are from critic2. Neighbours are listed out to 2.58 Å, or to 1.22 times the nearest one's distance if that is more, and gaps are those on the k-mesh. There is no spin–orbit coupling, zero-point motion or temperature.", "known_errors": "Values of this sort haven't been checked against measurements. In a few tests, a finer k-mesh, a thicker slab or single points in a second code, our DFT code, moved a guest's change in the relaxed work by about 0.01 eV, or under 1% of its cell's work. A harder search of 9 random cases moved none by over 0.01 eV. Those forms are included, but a face, or a guest on a site, may have a lower one too. The changes in the rigid work and the traction depend far more on the guest's form, and on how it lies to the cut: with N in AlN, two equally low forms give the first as 0.0 and −1.0 eV. ", "change_in_the_relaxed_work_eV_per_guest": {"r2SCAN": -4.9, "PBEsol": -4.69, "RPBE": -4.83, "r2SCAN+rVV10": -4.87}, "agreement_on_that_change": "The methods agree on the sign. They span 0.21 eV, or 4% of their mean size.", "change_in_the_relaxed_work_percent": {"r2SCAN": -74.1, "PBEsol": -71.3, "RPBE": -103.7, "r2SCAN+rVV10": -60.8}, "change_in_the_rigid_work_eV_per_guest": {"r2SCAN": -2.29, "PBEsol": -2.37, "RPBE": -2.3, "r2SCAN+rVV10": -2.31}, "change_in_the_peak_traction_percent": {"r2SCAN": -43.3, "PBEsol": -43.3, "RPBE": -49.7, "r2SCAN+rVV10": -40.7}, "agreement_on_the_traction's_change": "The methods agree on the sign. They span 9 percentage points, or 20% of their mean size.", "relaxed_work_of_separation_J_per_m2": {"with_guests": {"r2SCAN": 0.764, "PBEsol": 0.854, "RPBE": -0.075, "r2SCAN+rVV10": 1.401}, "clean": {"r2SCAN": 2.96, "PBEsol": 2.98, "RPBE": 2.04, "r2SCAN+rVV10": 3.58}}, "peak_traction_GPa": {"with_guests": {"r2SCAN": 18.2, "PBEsol": 19.0, "RPBE": 13.6, "r2SCAN+rVV10": 20.1}, "clean": {"r2SCAN": 32.0, "PBEsol": 33.5, "RPBE": 26.9, "r2SCAN+rVV10": 34.0}}, "cut": {"bonds_broken_in_the_cell": "8 Ti–N of 2.12 Å", "outermost_atoms": "4 Ti + 4 N on both faces", "gap_between_its_atomic_planes_ang": 2.12}, "perfect_crystal_r2SCAN": {"space_group": "Fm-3m (225)", "conventional_cell_to_which_the_indices_refer": {"a_ang": 4.231}, "atoms": [{"element": "Ti", "neighbours_ang": "6 N at 2.116", "bader_charge_e": 1.83}, {"element": "N", "neighbours_ang": "6 Ti at 2.116", "bader_charge_e": -1.83}]}, "guest_in_the_crystal_r2SCAN": {"distance_from_the_cut's_middle_ang": 0.0, "neighbours_ang": "4 Ti at 1.927, 4 N at 2.173", "bader_charge_e": -1.15, "expansion_along_the_normal_on_the_coarser_mesh_ang": 0.33, "that_on_the_finer_mesh_estimated_from_its_remaining_stress_ang": 0.3, "starts_on_the_coarser_mesh": [{"start": "one of the search's", "ended": "as the one given"}, {"start": "a shake of the best", "energy_eV": 0.0}], "structure": {"cell_ang": [[5.984, 0.0, 0.0], [0.0, 5.984, 0.0], [0.0, 0.0, 13.022]], "atoms_ang": ["Ti 2.984 2.990 1.220", "N -1.499 1.530 1.107", "Ti 4.485 4.489 3.330", "N -0.002 2.990 3.291", "Ti 5.969 5.982 5.475", "N 1.493 4.490 5.466", "Ti 7.477 7.470 7.572", "N 2.988 5.982 7.586", "Ti 8.992 8.974 9.666", "N 4.485 7.457 9.690", "Ti 10.469 10.468 11.862", "N 5.803 8.974 11.636", "Ti 2.986 5.982 1.161", "N -1.499 4.451 1.107", "Ti 4.485 7.475 3.330", "N -0.025 5.982 3.333", "Ti 5.973 8.974 5.451", "N 1.493 7.475 5.466", "Ti 7.477 10.478 7.572", "N 2.992 8.974 7.557", "Ti 8.976 11.966 9.692", "N 4.485 10.492 9.690", "Ti 10.469 13.465 11.862", "N 6.016 11.966 11.916", "Ti 5.985 2.990 1.220", "N 1.493 1.317 1.387", "Ti 7.477 4.505 3.357", "N 2.987 2.990 3.291", "Ti 8.984 5.982 5.475", "N 4.485 4.486 5.437", "Ti 10.469 7.467 7.548", "N 5.981 5.982 7.586", "Ti 11.946 8.974 9.666", "N 7.477 7.480 9.731", "Ti 13.461 10.466 11.803", "N 9.151 8.974 11.636", "Ti 5.983 5.982 1.161", "N 1.493 4.664 1.387", "Ti 7.477 7.459 3.357", "N 3.010 5.982 3.333", "Ti 8.981 8.974 5.451", "N 4.485 7.479 5.437", "Ti 10.469 10.482 7.548", "N 5.978 8.974 7.557", "Ti 11.962 11.966 9.692", "N 7.477 10.469 9.731", "Ti 13.461 13.467 11.803", "N 8.937 11.966 11.916", "O 1.493 2.990 0.001"]}}, "guest_on_a_face_r2SCAN": {"face": "upper", "height_over_the_host's_outermost_atom_ang": 1.63, "neighbours_ang": "1 Ti at 1.628", "bader_charge_e": -0.9, "work_function_eV": {"upper_face": 5.55, "lower_face": 2.73}, "starts_on_the_coarser_mesh": [{"start": "one of the search's", "ended": "as the one given"}, {"start": "a shake of the best", "energy_eV": 0.0}], "structure": {"cell_ang": [[5.984, 0.0, 0.0], [0.0, 5.984, 0.0], [0.0, 0.0, 25.3]], "atoms_ang": ["Ti 2.994 2.993 6.418", "N -1.495 1.496 6.250", "Ti 4.489 4.488 8.432", "N 0.001 2.991 8.409", "Ti 5.985 5.984 10.532", "N 1.497 4.488 10.532", "Ti 7.481 7.480 12.648", "N 2.993 5.984 12.648", "Ti 8.939 8.938 14.751", "N 4.489 7.480 14.782", "Ti 10.473 10.472 16.760", "N 5.967 8.994 16.883", "Ti 2.994 5.982 6.418", "N -1.495 4.488 6.262", "Ti 4.489 7.480 8.416", "N 0.001 5.984 8.409", "Ti 5.985 8.976 10.532", "N 1.497 7.480 10.532", "Ti 7.481 10.472 12.648", "N 2.993 8.976 12.648", "Ti 8.939 12.006 14.751", "N 4.489 10.472 14.804", "Ti 10.473 13.464 16.765", "N 5.967 11.950 16.883", "Ti 5.984 2.993 6.418", "N 1.497 1.496 6.268", "Ti 7.481 4.488 8.416", "N 2.993 2.991 8.409", "Ti 8.977 5.984 10.532", "N 4.489 4.488 10.532", "Ti 10.473 7.480 12.648", "N 5.985 5.984 12.648", "Ti 12.007 8.938 14.751", "N 7.481 7.480 14.756", "Ti 13.465 10.472 16.765", "N 8.995 8.994 16.883", "Ti 5.984 5.982 6.418", "N 1.497 4.488 6.250", "Ti 7.481 7.480 8.436", "N 2.993 5.984 8.409", "Ti 8.977 8.976 10.532", "N 4.489 7.480 10.532", "Ti 10.473 10.472 12.648", "N 5.985 8.976 12.648", "Ti 12.007 12.006 14.751", "N 7.481 10.472 14.782", "Ti 13.465 13.464 17.391", "N 8.995 11.950 16.883", "O 1.497 1.496 19.019"]}}, "clean_slab_r2SCAN": {"work_function_eV": 2.76, "largest_move_from_the_crystal's_sites_ang": 0.13}, "rigid_opening_with_guests_r2SCAN": {"columns": ["opening_ang", "energy_J_per_m2", "traction_GPa"], "rows": ["0 | 0.0 | 0.81", "0.25 | 0.238 | 15.1", "0.45 | 0.582 | 18.0", "0.5 | 0.672 | 18.2", "0.65 | 0.942 | 17.4", "0.9 | 1.346 | 14.6", "1.4 | 1.919 | 8.25", "2.2 | 2.344 | 2.97", "apart | 2.619 | –"]}, "rigid_opening_clean_r2SCAN": {"columns": ["opening_ang", "energy_J_per_m2", "traction_GPa"], "rows": ["0 | 0.0 | -0.44", "0.25 | 0.461 | 29.4", "0.38 | 0.867 | 32.0", "0.45 | 1.091 | 31.7", "0.65 | 1.693 | 27.5", "0.9 | 2.293 | 19.7", "1.4 | 2.967 | 8.1", "2.2 | 3.341 | 2.48", "apart | 3.642 | –"]}, "run_times": ["r²SCAN relaxation of the crystal, in VASP (2 atoms): 165 s on 16 vCPUs (AMD EPYC).", "a search of cuts and their faces on the learned potential PET-MAD (12 atoms): 107 s on 16 vCPUs (AMD EPYC).", "r²SCAN relaxation of a slab, in VASP (12 atoms): 545 s on 16 vCPUs (AMD EPYC).", "r²SCAN trial of moments, in VASP (12 atoms): 229 s on 16 vCPUs (AMD EPYC).", "r²SCAN relaxation of a slab, from a shake, in VASP (12 atoms): 554 s on 16 vCPUs (AMD EPYC).", "a search of faces in a wider cell on the learned potential PET-MAD (48 atoms): 321 s on 16 vCPUs (Intel Xeon).", "r²SCAN relaxation of a slab, in VASP, 2 runs (48 to 49 atoms): 872 to 1,849 s each on 32 vCPUs (AMD EPYC, Intel Xeon).", "r²SCAN trial of moments, in VASP (48 atoms): 2,913 s on 32 vCPUs (Intel Xeon).", "r²SCAN relaxation of a slab, from a shake, in VASP, 2 runs (48 to 49 atoms): 4,874 to 5,704 s each on 32 vCPUs (AMD EPYC).", "a search of a guest's sites on the learned potential PET-MAD (48 atoms): 78 s on 16 vCPUs (AMD EPYC).", "r²SCAN single point of the closed cell, in VASP, 3 runs (48 to 49 atoms): 550 to 1,083 s each on 32 vCPUs (AMD EPYC, Intel Xeon).", "r²SCAN single point of a slab, in VASP, 4 runs (48 to 49 atoms): 1,246 to 7,542 s each on 32 vCPUs (AMD EPYC, Intel Xeon).", "r²SCAN single point of a partly opened cut, in VASP, 14 runs (48 to 49 atoms): 1,001 to 2,855 s each on 32 vCPUs (AMD EPYC, Intel Xeon).", "PBEsol relaxation of the crystal, in VASP (2 atoms): 27 s on 16 vCPUs (AMD EPYC).", "PBEsol single point of the closed cell, in VASP, 2 runs (48 to 49 atoms): 525 to 704 s each on 32 vCPUs (AMD EPYC).", "PBEsol single point of a slab, in VASP, 4 runs (48 to 49 atoms): 696 to 2,127 s each on 32 vCPUs (AMD EPYC, Intel Xeon).", "PBEsol single point of a partly opened cut, in VASP, 2 runs (48 to 49 atoms): 617 to 1,615 s each on 32 vCPUs (AMD EPYC, Intel Xeon).", "RPBE relaxation of the crystal, in VASP (2 atoms): 20 s on 16 vCPUs (AMD EPYC).", "RPBE single point of the closed cell, in VASP, 2 runs (48 to 49 atoms): 754 to 833 s each on 32 vCPUs (AMD EPYC, Intel Xeon).", "RPBE single point of a slab, in VASP, 4 runs (48 to 49 atoms): 942 to 2,471 s each on 32 vCPUs (AMD EPYC, Intel Xeon).", "RPBE single point of a partly opened cut, in VASP, 2 runs (48 to 49 atoms): 990 to 1,389 s each on 32 vCPUs (AMD EPYC).", "r²SCAN+rVV10 single point of the closed cell, in VASP, 2 runs (48 to 49 atoms): 923 to 1,012 s each on 32 vCPUs (AMD EPYC).", "r²SCAN+rVV10 single point of a slab, in VASP, 4 runs (48 to 49 atoms): 1,050 to 4,812 s each on 32 vCPUs (AMD EPYC).", "r²SCAN+rVV10 single point of a partly opened cut, in VASP, 2 runs (48 to 49 atoms): 1,867 to 1,882 s each on 32 vCPUs (AMD EPYC).", "a search of a guest's sites under the faces on the learned potential PET-MAD (48 atoms): 25 s on 16 vCPUs (AMD EPYC).", "a search of a guest's sites in the crystal on the learned potential PET-MAD (48 atoms): 103 s on 16 vCPUs (Intel Xeon).", "r²SCAN relaxation of the crystal with its guest, in VASP (49 atoms): 2,132 s on 32 vCPUs (Intel Xeon).", "r²SCAN relaxation of the crystal with its guest, from a shake, in VASP (49 atoms): 3,715 s on 32 vCPUs (Intel Xeon)."]}